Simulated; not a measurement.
{"property": "segregation of a dopant, solute or vacancy to a planar fault", "host": "MoSi2", "host_structure": "C11b", "fault": "stacking fault on (1 1 0), with a shift of 1/4[1 -1 1]", "guest": "Nb on a site of Mo", "series": ["Guests on sites of Mo at the stacking fault on (1 1 0), with a shift of 1/4[1 -1 1] in C11b MoSi2"], "definition": "A segregation energy is that of the cell with the guest at a site, less that with it at the reference, 12.4 Å from the fault's middle. A negative one means that the fault binds the guest.", "method": "r²SCAN, with plane waves and PAW, in a fixed periodic cell of 132 sites, in which the faults lie 25 Å apart and the guest 9.0 Å from its images. The learned potential PET-MAD, which knows no charge, relaxed 15 starts, with the guest or its neighbours pushed off each site. r²SCAN relaxed every atom, from each ideal site, keeping each start's symmetry. The plane waves faded out smoothly about a cutoff of 450 eV, with Gaussian smearing of 0.2 eV, and energies are taken to zero width. It was relaxed on 3×3×1 k-points, and its energy is on 8×8×2. The DFT code's search for lower electronic states ran on each final structure, on the coarser mesh, and included magnetic ones. PBEsol and RPBE repeated the main sites as single points on r²SCAN's structures, at 300 and 300 eV. The structures were scaled by 0.998 for PBEsol and 1.010 for RPBE, which brings the pure host to that functional's own volume. There is no spin–orbit coupling, and no vibration or temperature. Neighbours are listed out to 3.14 Å, or to 1.22 times the nearest one's distance if that is more.", "known_errors": "These segregation energies haven't been checked against measurements. Wider or longer cells, or denser k-meshes, moved the energies of ten substitutional solutes in nonmagnetic elemental metals by 0.005 eV (5%) on average, and at most by 0.02. Larger cells weren't tried in compounds. A search with three times the starts and no symmetry changed one of 13 cases drawn at random, none of them an interstitial, by over 0.01 eV. That was Ni in TiN, by 0.06, which can leave its site in several directions. A metal's expansion is an estimate, corrected by the finer mesh's stress and a guessed stiffness, and can differ by 0.05 Å from its relaxed structure's.", "segregation_energy_on_the_site_nearest_the_fault's_middle_eV": {"r2SCAN": -0.005, "PBEsol": -0.006, "RPBE": -0.003}, "agreement": "Every method is within 0.01 of zero.", "lowest_site_near_the_fault": {"height_ang": -3.35, "segregation_energy_eV": {"r2SCAN": -0.089, "PBEsol": -0.088, "RPBE": -0.085}}, "sites": [{"height_ang": -1.1, "segregation_energy_eV": {"r2SCAN": -0.005, "PBEsol": -0.006, "RPBE": -0.003}, "r2SCAN": {"without_the_guest": {"neighbours_ang": "2 Si at 2.573, 4 Si at 2.595, 2 Si at 2.606, 2 Si at 2.630", "bader_charge_e": 0.14}, "neighbours_ang": "2 Si at 2.586, 2 Si at 2.603, 4 Si at 2.614, 2 Si at 2.641", "move_off_the_site_ang": 0.01, "bader_charge_e": 0.76, "segregation_on_the_coarser_mesh_eV": -0.008}}, {"height_ang": -3.35, "segregation_energy_eV": {"r2SCAN": -0.089, "PBEsol": -0.088, "RPBE": -0.085}, "r2SCAN": {"without_the_guest": {"neighbours_ang": "2 Si at 2.596, 2 Si at 2.601, 2 Si at 2.607, 2 Si at 2.612, 2 Si at 2.623", "bader_charge_e": 0.16}, "neighbours_ang": "2 Si at 2.604, 4 Si at 2.616, 4 Si at 2.628", "move_off_the_site_ang": 0.01, "bader_charge_e": 0.76, "segregation_on_the_coarser_mesh_eV": -0.093}}, {"height_ang": -5.61, "segregation_energy_eV": {"r2SCAN": -0.023}, "r2SCAN": {"without_the_guest": {"neighbours_ang": "2 Si at 2.597, 4 Si at 2.603, 2 Si at 2.609, 2 Si at 2.624", "bader_charge_e": 0.16}, "neighbours_ang": "6 Si at 2.613, 2 Si at 2.620, 2 Si at 2.625", "move_off_the_site_ang": 0.0, "bader_charge_e": 0.75, "segregation_on_the_coarser_mesh_eV": -0.025}}, {"height_ang": -10.15, "segregation_energy_eV": {"r2SCAN": 0.0}, "r2SCAN": {"without_the_guest": {"neighbours_ang": "8 Si at 2.604, 2 Si at 2.622", "bader_charge_e": 0.16}, "neighbours_ang": "8 Si at 2.615, 2 Si at 2.622", "move_off_the_site_ang": 0.0, "bader_charge_e": 0.75, "segregation_on_the_coarser_mesh_eV": 0.001}}, {"height_ang": -12.41, "role": "the reference", "stands_at_eV": 0.0, "r2SCAN": {"without_the_guest": {"neighbours_ang": "8 Si at 2.604, 2 Si at 2.622", "bader_charge_e": 0.16}, "neighbours_ang": "8 Si at 2.615, 2 Si at 2.622", "move_off_the_site_ang": 0.0, "bader_charge_e": 0.75}}], "relaxation_volume_at_the_reference_from_the_cell's_pressure_r2SCAN_ang3": 3.4, "clean_fault_r2SCAN": {"energy_mJ_per_m2": 323, "expansion_along_the_normal_ang": -0.08, "volume_for_each_site_ang3": 13.32}, "perfect_crystal_r2SCAN": {"space_group": "I4/mmm (139)", "unstrained_cell_to_which_the_indices_refer": {"a_ang": 3.202, "b_ang": 3.202, "c_ang": 7.818, "alpha": 90.0, "beta": 90.0, "gamma": 90.0}, "bulk_modulus_at_fixed_shape_and_sites_GPa": 222}, "structures_r2SCAN": {"about": "The atoms are those nearest the guest, in Å from it, with z along the fault's normal.", "cell_ang": [[9.035, 0.0, 0.0], [4.496, 7.837, 0.0], [-2.259, 0.0, 24.824]], "at_a_height_of_-1.1_ang": ["Nb 0.000 0.000 0.000", "Si 0.024 -1.332 2.217", "Si -0.025 1.333 2.216", "Si 2.244 1.317 -0.016", "Si -2.244 -1.318 -0.015", "Si 0.010 2.612 -0.002", "Si -0.010 -2.613 -0.003", "Si 1.117 0.651 -2.272", "Si -1.117 -0.653 -2.273", "Si -2.288 1.318 -0.011", "Si 2.288 -1.318 -0.010", "Mo 2.271 -0.003 2.218", "Mo -2.273 0.004 2.218", "Mo -1.138 1.962 -2.267", "Mo 1.138 -1.964 -2.267", "Si 2.254 -2.608 2.208", "Si -2.255 2.609 2.208", "Si 2.271 2.603 2.206", "Si -2.272 -2.602 2.206", "Si 1.137 3.270 -2.263", "Si -1.137 -3.271 -2.263", "Si -3.407 0.647 -2.265", "Si 3.407 -0.648 -2.265", "Mo -2.248 -3.918 -0.008", "Mo 4.518 0.000 -0.013", "Mo 3.390 1.964 -2.267", "Mo -3.390 -1.965 -2.267", "Mo 0.000 0.000 -4.533", "Si 1.149 -0.648 4.456", "Si -1.150 0.649 4.456"], "at_the_reference": ["Nb 0.000 0.000 0.000", "Si -2.258 1.319 0.000", "Si 2.258 -1.319 0.000", "Si -0.020 2.614 0.000", "Si 0.020 -2.614 0.000", "Si -1.118 -0.648 2.275", "Si -1.118 -0.647 -2.275", "Si 1.118 0.647 2.275", "Si 1.118 0.648 -2.275", "Si -2.269 -1.314 0.000", "Si 2.269 1.314 0.000", "Mo -1.141 1.969 2.284", "Mo -1.141 1.970 -2.285", "Mo 1.141 -1.970 2.285", "Mo 1.141 -1.969 -2.284", "Si -3.403 0.646 2.265", "Si 1.133 3.273 2.265", "Si -3.403 0.647 -2.265", "Si 1.133 3.274 -2.265", "Si -1.133 -3.274 2.265", "Si 3.403 -0.647 2.265", "Si -1.133 -3.273 -2.265", "Si 3.403 -0.646 -2.265", "Mo 2.248 3.918 0.000", "Mo 4.517 0.000 0.000", "Mo -3.388 -1.962 2.278", "Mo -3.388 -1.962 -2.278", "Mo 3.388 1.962 2.278", "Mo 3.388 1.962 -2.278", "Mo 0.000 0.000 -4.545"]}, "run_times": ["r²SCAN relaxation of the perfect crystal, in the DFT code (3 atoms): 56 s on 8 vCPUs (AMD EPYC).", "a search of a boundary's structures on the learned potential PET-MAD (33 atoms): 34 s on 16 vCPUs (Intel Xeon).", "r²SCAN relaxation of a fault, with single points of it and of the perfect crystal, in the DFT code (33 atoms): 749 s on 16 vCPUs (AMD EPYC).", "a search of a guest's sites and forms on the learned potential PET-MAD (132 atoms): 71 s on 16 vCPUs (AMD EPYC).", "r²SCAN runs of the wide cell without a guest, in the DFT code, 2 runs (132 atoms): 181 to 306 s each on 16 vCPUs (AMD EPYC, Intel Xeon).", "r²SCAN relaxation and single point of a guest at one site, in the DFT code, 5 runs (132 atoms): 844 to 1,174 s each on 16 vCPUs (AMD EPYC).", "PBEsol search for the perfect crystal's volume, in the DFT code (3 atoms): 12 s on 8 vCPUs (AMD EPYC).", "PBEsol single points on r²SCAN's structures, in the DFT code, 3 runs (132 atoms): 139 to 369 s each on 16 vCPUs (AMD EPYC).", "RPBE search for the perfect crystal's volume, in the DFT code (3 atoms): 15 s on 8 vCPUs (AMD EPYC).", "RPBE single points on r²SCAN's structures, in the DFT code, 3 runs (132 atoms): 172 to 419 s each on 16 vCPUs (AMD EPYC, Intel Xeon)."]}